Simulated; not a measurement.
{"series": "The ideal strength of LiNbO3-type crystals in tension along [2 -1 -1 0]", "what_changes": "the crystal", "about": "These values are gathered from the members' own records, and the series may have further members that aren't given here. A pair of members is compared in the methods that have both. The methods disagree on it if two put it in opposite orders, each by more than any stated margin, and it's otherwise too close to tell if one is within that margin. Signs are counted likewise. A percentage is null where the mean size is within the margin. Agreement between methods doesn't show that they're right.", "quantities": [{"quantity": "the peak stress, in GPa", "methods_and_checks": ["The ideal strength is the first peak of the true stress against the engineering strain, along a path that keeps the cell's periodicity and the symmetry that the load leaves. It is an upper bound for a crystal with no defects, and real ones usually fail far below it. Each functional followed its own path in VASP 6.6.1 (a patched build), but any value of HSE06's is an estimate from a single point. On the cases calculated so far, the main method missed its check against published measurements, most of them taken from abstracts or at second hand: the limit in tension should be at least the strength of the best whiskers, nanowires and sheets, and was 2.4 times that at the median of 31 axes. But it was over 10% below in 5, mostly fcc metals along [1 1 0], whose measurements are themselves doubtful. Over all, the order was right in 84% of the pairs whose measurements differ by over 30%."], "members": [{"member": "LiNbO3-type LiNbO3", "r2SCAN": 10.4, "PBEsol": 9.97, "RPBE": 4.96, "HSE06": 8.98}, {"member": "LiNbO3-type LiTaO3", "r2SCAN": 13.1, "PBEsol": 12.1, "RPBE": 7.56, "HSE06": 11.1}], "agreement": {"margin": 0.2, "all methods": {"on_each_member's_sign": {"agree": 2, "disagree": 0}, "on_each_pair's_order": {"agree": 1, "disagree": 0}}, "PBEsol against r2SCAN": {"on_each_member's_sign": {"agree": 2, "disagree": 0}, "on_each_pair's_order": {"agree": 1, "disagree": 0}, "mean_difference": -0.715, "mean_absolute_difference_as_percent_of_the_mean_size": 6.1, "mean_absolute_difference_in_changes_between_members_as_percent_of_their_mean_size": 21.1}, "RPBE against r2SCAN": {"on_each_member's_sign": {"agree": 2, "disagree": 0}, "on_each_pair's_order": {"agree": 1, "disagree": 0}, "mean_difference": -5.49, "mean_absolute_difference_as_percent_of_the_mean_size": 46.7, "mean_absolute_difference_in_changes_between_members_as_percent_of_their_mean_size": 3.7}, "HSE06 against r2SCAN": {"on_each_member's_sign": {"agree": 2, "disagree": 0}, "on_each_pair's_order": {"agree": 1, "disagree": 0}, "mean_difference": -1.71, "mean_absolute_difference_as_percent_of_the_mean_size": 14.6, "mean_absolute_difference_in_changes_between_members_as_percent_of_their_mean_size": 21.5}}}, {"quantity": "the strain at the peak, in per cent", "methods_and_checks": ["The ideal strength is the first peak of the true stress against the engineering strain, along a path that keeps the cell's periodicity and the symmetry that the load leaves. It is an upper bound for a crystal with no defects, and real ones usually fail far below it. Each functional followed its own path in VASP 6.6.1 (a patched build), but any value of HSE06's is an estimate from a single point. On the cases calculated so far, the main method missed its check against published measurements, most of them taken from abstracts or at second hand: the limit in tension should be at least the strength of the best whiskers, nanowires and sheets, and was 2.4 times that at the median of 31 axes. But it was over 10% below in 5, mostly fcc metals along [1 1 0], whose measurements are themselves doubtful. Over all, the order was right in 84% of the pairs whose measurements differ by over 30%."], "members": [{"member": "LiNbO3-type LiNbO3", "r2SCAN": 8.1, "PBEsol": 8.0, "RPBE": 6.2}, {"member": "LiNbO3-type LiTaO3", "r2SCAN": 8.1, "PBEsol": 8.7, "RPBE": 6.8}], "agreement": {"margin": 2.0, "all methods": {"on_each_member's_sign": {"agree": 2, "disagree": 0}, "on_each_pair's_order": {"agree": 0, "disagree": 0, "too_close_to_tell": 1}}, "PBEsol against r2SCAN": {"on_each_member's_sign": {"agree": 2, "disagree": 0}, "on_each_pair's_order": {"agree": 0, "disagree": 0, "too_close_to_tell": 1}, "mean_difference": 0.25, "mean_absolute_difference_as_percent_of_the_mean_size": 4.3, "mean_absolute_difference_in_changes_between_members_as_percent_of_their_mean_size": null}, "RPBE against r2SCAN": {"on_each_member's_sign": {"agree": 2, "disagree": 0}, "on_each_pair's_order": {"agree": 0, "disagree": 0, "too_close_to_tell": 1}, "mean_difference": -1.6, "mean_absolute_difference_as_percent_of_the_mean_size": 19.8, "mean_absolute_difference_in_changes_between_members_as_percent_of_their_mean_size": null}}}]}